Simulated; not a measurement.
{"material": "I4/mmm HfH₂(101) on I-42d CuBSe₂(110)", "family": "metals on semiconductors and insulators", "design": {"substrate": "CuBSe2", "film": "HfH2", "fit": 1}, "method": "One abrupt interface between two stoichiometric slabs in vacuum, at 0 K, with the film strained to the substrate. Indices are on the axes of each space group's standard setting. Each crystal was relaxed beforehand in r²SCAN+rVV10 in VASP. The learned potential PET-MAD ranked its faces and endings, and with D3 chose the arrangement, and but for magnetic metals and some other magnets set the film's thinning and inner displacements and each slab's far face, which DFT holds as they are. r²SCAN+rVV10 in our DFT code (PAW, 480 eV, dipole correction) relaxed up to 6 Å on each side of the interface, and the same atoms of each slab alone, for up to three pairs of endings. The values are those of the pair with the highest work of separation less the cost of its two cuts, which is the potential's less what the bare slabs gain in DFT. Band edges are those of the unstrained bulk crystals in HSE06, plus any spin–orbit shift from r²SCAN in VASP, lined up by the atoms' potentials in each slab's middle, and followed to the interface along any field there.", "check_against_measurements": {"summary": "The barriers were compared with published measurements on 249 pairs, whatever face was measured and with a pair's two barriers related by its measured gap, and were 0.45 eV off for electrons and 0.53 for holes (root mean square), with the largest misses on wide gaps. Their differences between two substrates under one metal beat predicting none, though for electrons only narrowly without the gaps of over 5 eV, but those between two metals on one substrate didn't: they were 0.44 eV off against 0.38, though 70% of those measured at 0.2 eV or more had the right sign. The works were compared with those of 62 pairs, mostly from liquid drops on ceramics or glass and then raised by 28% (the median by which the solid metals' calculated surface energies exceed their liquids' measured surface tensions), and were 0.76 J/m² too high on average, most of all on nitrides, SiC and diamond, and their differences were worse than predicting none (1.04 against 0.54 J/m²). The dipole is unchecked. Where two metals' barriers were calculated to differ by 0.65 eV or more, the measured difference was typically a third of that, so a ranking of metals is the calculation's, and may not hold in real contacts. The 25 electron barriers that were calculated at 0.6 eV or less, with 1.5 eV or more for holes, were 0.5 eV too low on average. About a fifth of the library was added after this comparison: most of its magnets, ordered alloys and semimetals, every crystal of over 24 atoms, and those with Pr, Nd or a noble gas. Eleven electron barriers with those metals, seven of them Cr's, were then 0.77 eV off, or 0.43 without Cr on BN, which was 2.2 eV too low. Three more were stopped unfinished.", "properties": {"electron barrier": {"bar": "missed, with an error in a change of substrate of 0.63 eV, against a bar of 0.40 and 1.31 for predicting no change", "least_change_taken_as_resolved": "0.65 eV"}, "hole barrier": {"bar": "missed, with an error in a change of substrate of 0.80 eV, against a bar of 0.40 and 1.71 for predicting no change", "least_change_taken_as_resolved": "0.8 eV"}}, "failed": {"a barrier's change between two metals on one substrate": "an error of 0.44 eV, against a bar of 0.40 and 0.38 for predicting no change", "work of separation": "an error in a change of 1.04 J/m², against a bar of 0.45 and 0.54 for predicting no change"}}, "known_limit": "Against measurements of liquid metals on crystals with a gap, this method's works of separation did worse than predicting no change. They are those of ideal, clean faces, and can be many times the measured ones, above all on diamond, SiC and nitrides. Our DFT code often warns that a k-mesh, which is shifted off Γ, lacks the crystal's symmetry. For 107 bulk crystals with that warning, the HSE06 gaps were within 0.1 eV of VASP's. Its effect on the slabs is untested.", "warnings": ["Nothing tests how far the two crystals would react in time, or whether this interface could be grown. Other faces, endings or oxygen contents can give very different values."], "caution": "Some of these results are doubtful; see the notes after them.", "substrate": {"formula": "CuBSe2", "space_group": "I-42d", "lattice_lengths_A": [5.273, 5.273, 9.643], "face": "(110)", "cells_in_the_ending": 1, "outer_planes_before_relaxing": "CuBSe, Se at 0.3 Å, CuBSe at 2.0 Å, Se at 2.2 Å", "on_the_relaxed_bare_face": "each element's outermost atom lies at a depth of 0.0 Å for Se, 0.9 Å for Cu and 1.1 Å for B", "hse06_gap_eV": 2.34, "r2scan_rvv10_gap_without_spin_orbit_coupling_eV": 1.66, "spin_orbit_coupling_included": true, "bare_ionisation_energy_eV": 5.45, "bare_electron_affinity_eV": 3.1}, "film": {"formula": "HfH2", "space_group": "I4/mmm", "lattice_lengths_A": [3.45, 3.45, 4.309], "face": "(101)", "cells_in_the_ending": 1, "outer_planes_before_relaxing": "H, Hf at 0.7 Å, H at 1.3 Å, H at 2.7 Å", "on_the_relaxed_bare_face": "each element's outermost atom lies at a depth of 0.0 Å for H and 0.8 Å for Hf", "note": "The lattice lengths are the unstrained crystal's, and the bare levels the strained film's.", "bare_work_function_eV": 3.69}, "fit": "11 cells of HfH₂(101) on 3 of CuBSe₂(110), with [13-1] along [1-11], in 107.9 Å² and 252 atoms; the film is strained by +4.0% and −1.0% in the plane and −1.2% along its normal", "values": {"electron_barrier_eV": 1.29, "hole_barrier_eV": 1.05, "work_of_separation_J_per_m2": 1.14, "shortest_distance_across_A": 2.24, "interface_dipole_eV": -0.7}, "standard_errors": {}, "definitions": {"electron_barrier_eV": "The substrate's conduction edge less the Fermi level.", "hole_barrier_eV": "The Fermi level less the substrate's valence edge.", "work_of_separation_J_per_m2": "The energy to part the interface into two relaxed slabs, with the film still strained.", "shortest_distance_across_A": "The shortest distance between an atom of the substrate and one of the film.", "interface_dipole_eV": "How far joining raises the film's levels against the substrate's, from where a common vacuum level puts them."}, "search": ["the learned potential PET-MAD, with D3's dispersion, relaxed 32 placings, and has a work of separation of 1.28 J/m² for this one", "CuBSe₂ ends, before relaxing and in one cell of its face, in CuBSe, Se at 0.3 Å, CuBSe at 2.0 Å, Se at 2.2 Å", "HfH₂ ends, before relaxing and in one cell of its face, in H, Hf at 0.7 Å, H at 1.3 Å, H at 2.7 Å"], "other_endings": [], "bonding": "shortest distance across 2.24 Å (H–Cu, the film's atom first); contacts within 1.17 times their covalent radii and 0.7 Å of both atoms' shortest: Hf–B 2.8 per nm² at 2.49–2.60 Å, Hf–Se 10.2 per nm² at 2.61–3.01 Å, Hf–Cu 7.4 per nm² at 2.71–3.03 Å", "structure": {"cell_A": [[6.095, 0.0, 0.0], [1.496, 17.698, 0.0], [0.0, 0.0, 43.2]], "symbols": "Se Cu B Se Se Cu B Se Se Cu B Se Se Cu B Se Se Cu B Se Se Cu B Se Se Cu B Se Se Cu B Se Se Cu B Se Se Cu B Se Se Cu B Se Se Cu B Se Se Cu B Se Se Cu B Se Se Cu B Se Se Cu B Se Se Cu B Se Se Cu B Se Se Cu B Se Se Cu B Se Se Cu B Se Se Cu B Se Se Cu B Se Se Cu B Se Se Cu B Se Se Cu B Se Se Cu B Se Se Cu B Se Se Cu B Se Se Cu B Se H Hf H H Hf H H Hf H H Hf H H Hf H H Hf H H Hf H H Hf H H Hf H H Hf H H Hf H H Hf H H Hf H H Hf H H Hf H H Hf H H Hf H H Hf H H Hf H H Hf H H Hf H H Hf H H Hf H H Hf H H Hf H H Hf H H Hf H H Hf H H Hf H H Hf H H Hf H H Hf H H Hf H H Hf H H Hf H H Hf H H Hf H H Hf H H Hf H H Hf H H Hf H H Hf H H Hf H H Hf H", "substrate_atoms": 120, "positions_from_the_learned_potential_A": [[5.23, 0.95, 7.37], [4.92, 17.51, 8.3], [5.56, 2.56, 8.37], [1.32, 3.39, 8.02], [4.34, 3.62, 9.56], [5.97, 0.22, 9.53], [2.36, 2.94, 9.74], [2.18, 0.87, 9.95], [1.47, 3.82, 11.44], [5.36, 2.96, 11.62], [4.54, 17.69, 11.62], [5.03, 0.61, 11.76], [1.99, 0.6, 13.3], [2.28, 2.95, 13.47], [6.1, 0.0, 13.47], [4.48, 3.82, 13.64], [5.25, 0.87, 15.16], [3.05, 0.0, 15.34], [5.33, 2.95, 15.34], [1.22, 3.55, 15.51], [4.27, 3.55, 17.03], [6.1, 0.0, 17.2], [2.28, 2.95, 17.2], [2.2, 0.87, 17.37], [1.43, 3.82, 18.89], [5.33, 2.95, 19.07], [3.05, 0.0, 19.07], [5.04, 0.6, 19.24], [2.01, 0.61, 20.69], [2.45, 2.93, 20.8], [1.54, 17.67, 20.89], [4.6, 3.83, 21.14], [5.41, 0.88, 22.59], [4.72, 17.67, 22.55], [5.64, 2.94, 22.73], [1.48, 3.57, 22.84], [4.72, 3.26, 24.54], [0.15, 0.19, 24.8], [2.49, 2.92, 24.61], [2.4, 0.9, 24.5], [3.7, 6.85, 7.37], [1.89, 5.71, 8.3], [4.03, 8.46, 8.37], [5.88, 9.29, 8.02], [2.8, 9.52, 9.56], [4.43, 6.12, 9.53], [0.83, 8.84, 9.74], [0.65, 6.77, 9.95], [6.03, 9.72, 11.44], [3.83, 8.86, 11.62], [1.51, 5.89, 11.62], [3.5, 6.51, 11.76], [6.55, 6.5, 13.3], [6.84, 8.85, 13.47], [4.56, 5.9, 13.47], [2.95, 9.72, 13.64], [3.71, 6.77, 15.16], [1.51, 5.9, 15.34], [3.8, 8.85, 15.34], [5.78, 9.45, 15.51], [2.74, 9.45, 17.03], [4.56, 5.9, 17.2], [6.84, 8.85, 17.2], [0.67, 6.77, 17.37], [6.0, 9.72, 18.89], [3.8, 8.85, 19.07], [1.51, 5.9, 19.07], [3.5, 6.5, 19.24], [6.53, 6.55, 20.79], [6.63, 8.9, 21.05], [4.56, 5.9, 20.96], [2.78, 9.69, 21.06], [3.71, 6.71, 22.71], [1.52, 5.9, 22.84], [3.58, 8.78, 22.73], [5.44, 9.56, 23.04], [2.24, 9.22, 24.36], [2.91, 5.03, 24.95], [6.32, 8.79, 24.69], [6.36, 6.7, 24.82], [2.16, 12.75, 7.37], [6.46, 11.61, 8.3], [2.5, 14.36, 8.37], [4.35, 15.19, 8.02], [7.37, 15.42, 9.56], [2.9, 12.02, 9.53], [5.39, 14.74, 9.74], [5.21, 12.67, 9.95], [4.5, 15.62, 11.44], [2.3, 14.76, 11.62], [6.07, 11.79, 11.62], [1.97, 12.4, 11.76], [5.02, 12.4, 13.3], [5.31, 14.75, 13.47], [3.03, 11.8, 13.47], [1.41, 15.62, 13.64], [2.18, 12.67, 15.16], [6.08, 11.8, 15.34], [2.26, 14.75, 15.34], [4.25, 15.35, 15.51], [7.3, 15.35, 17.03], [3.03, 11.8, 17.2], [5.31, 14.75, 17.2], [5.23, 12.67, 17.37], [4.46, 15.62, 18.89], [2.26, 14.75, 19.07], [6.08, 11.8, 19.07], [1.97, 12.4, 19.24], [4.98, 12.39, 20.76], [5.3, 14.74, 20.93], [2.99, 11.78, 20.95], [1.41, 15.59, 21.07], [2.23, 12.67, 22.71], [6.08, 11.86, 22.77], [2.28, 14.8, 22.78], [4.22, 15.4, 22.93], [7.2, 15.52, 24.37], [2.48, 11.61, 24.9], [5.19, 14.93, 24.67], [5.51, 12.88, 24.9], [3.99, 2.56, 35.83], [3.08, 0.91, 35.04], [4.76, 4.04, 34.41], [2.92, 0.69, 33.04], [4.61, 3.83, 32.33], [3.67, 2.14, 31.69], [4.45, 3.67, 30.32], [3.49, 1.98, 29.7], [2.57, 0.32, 29.06], [3.31, 1.87, 27.69], [2.09, 3.48, 27.04], [4.08, 3.44, 26.88], [5.77, 17.04, 35.83], [4.86, 15.39, 35.04], [5.04, 0.82, 34.41], [4.7, 15.17, 33.04], [4.89, 0.61, 32.33], [5.44, 16.62, 31.69], [4.73, 0.46, 30.33], [5.29, 16.46, 29.68], [4.4, 14.8, 29.01], [5.19, 16.4, 27.64], [2.4, 0.21, 27.0], [4.49, 0.17, 26.37], [6.05, 13.83, 35.83], [5.14, 12.18, 35.04], [6.82, 15.3, 34.41], [4.98, 11.96, 33.04], [6.67, 15.09, 32.33], [5.73, 13.4, 31.69], [6.54, 14.93, 30.32], [5.61, 13.24, 29.7], [4.69, 11.57, 29.04], [5.5, 13.16, 27.73], [4.31, 14.7, 26.93], [6.29, 14.64, 26.76], [6.33, 10.61, 35.83], [5.43, 8.96, 35.04], [7.1, 12.08, 34.41], [5.27, 8.74, 33.04], [6.95, 11.87, 32.33], [6.01, 10.18, 31.69], [6.83, 11.71, 30.32], [5.91, 10.01, 29.67], [5.01, 8.36, 28.93], [5.88, 9.94, 27.65], [4.57, 11.52, 27.02], [6.65, 11.34, 26.52], [6.61, 7.39, 35.83], [5.71, 5.74, 35.04], [1.29, 8.86, 34.41], [5.55, 5.52, 33.04], [1.14, 8.66, 32.33], [6.29, 6.97, 31.69], [1.05, 8.48, 30.31], [6.17, 6.8, 29.65], [5.21, 5.15, 28.9], [6.1, 6.66, 27.65], [5.08, 8.29, 26.82], [0.94, 8.2, 26.88], [0.8, 4.17, 35.83], [5.99, 2.52, 35.04], [1.57, 5.65, 34.41], [5.83, 2.3, 33.04], [1.42, 5.44, 32.33], [0.48, 3.75, 31.69], [1.29, 5.28, 30.32], [6.4, 3.62, 29.69], [5.46, 1.94, 29.03], [6.22, 3.54, 27.65], [5.1, 5.11, 26.76], [1.02, 4.96, 26.42], [1.08, 0.95, 35.83], [1.67, 17.0, 35.04], [1.85, 2.43, 34.41], [1.51, 16.78, 33.04], [1.7, 2.22, 32.33], [0.76, 0.53, 31.69], [1.53, 2.07, 30.33], [0.59, 0.39, 29.7], [7.27, 16.41, 29.02], [0.45, 0.32, 27.69], [5.29, 1.87, 27.0], [1.14, 1.84, 26.58], [2.86, 15.43, 35.83], [1.96, 13.78, 35.04], [3.63, 16.91, 34.41], [1.79, 13.57, 33.04], [3.48, 16.7, 32.33], [2.54, 15.01, 31.69], [3.33, 16.55, 30.33], [2.41, 14.86, 29.67], [1.49, 13.18, 28.99], [2.31, 14.76, 27.63], [7.2, 16.34, 26.98], [3.09, 16.23, 26.34], [3.14, 12.22, 35.83], [2.24, 10.57, 35.04], [3.91, 13.69, 34.41], [2.08, 10.35, 33.04], [3.76, 13.48, 32.33], [2.82, 11.79, 31.69], [3.63, 13.33, 30.32], [2.7, 11.64, 29.69], [1.79, 9.96, 28.98], [2.63, 11.57, 27.69], [1.37, 13.07, 26.93], [3.28, 13.08, 26.44], [3.42, 9.0, 35.83], [2.52, 7.35, 35.04], [4.19, 10.47, 34.41], [2.36, 7.13, 33.04], [4.04, 10.26, 32.33], [3.1, 8.58, 31.69], [3.94, 10.11, 30.32], [3.02, 8.43, 29.65], [2.07, 6.76, 28.99], [3.03, 8.31, 27.59], [1.83, 9.91, 26.9], [3.87, 9.84, 26.37], [3.71, 5.78, 35.83], [2.8, 4.13, 35.04], [4.48, 7.25, 34.41], [2.64, 3.91, 33.04], [4.32, 7.05, 32.33], [3.38, 5.36, 31.69], [4.22, 6.89, 30.3], [3.26, 5.22, 29.67], [2.31, 3.54, 29.08], [3.19, 5.12, 27.67], [2.04, 6.61, 26.94], [3.92, 6.69, 26.25]], "relaxed_positions_A": [[5.23, 0.95, 7.37], [4.92, 17.51, 8.3], [5.56, 2.56, 8.37], [1.32, 3.39, 8.02], [4.34, 3.62, 9.56], [5.97, 0.22, 9.53], [2.36, 2.94, 9.74], [2.18, 0.87, 9.95], [1.47, 3.82, 11.44], [5.36, 2.96, 11.62], [4.54, 17.69, 11.62], [5.03, 0.61, 11.76], [1.99, 0.6, 13.3], [2.28, 2.95, 13.47], [6.1, 0.0, 13.47], [4.48, 3.82, 13.64], [5.25, 0.87, 15.16], [3.05, 0.0, 15.34], [5.33, 2.95, 15.34], [1.22, 3.55, 15.51], [4.27, 3.55, 17.03], [6.1, 0.0, 17.2], [2.28, 2.95, 17.2], [2.2, 0.87, 17.37], [1.43, 3.82, 18.89], [5.33, 2.95, 19.07], [3.05, 0.0, 19.07], [5.04, 0.6, 19.24], [2.01, 0.62, 20.69], [2.41, 2.94, 20.85], [1.55, 17.67, 20.91], [4.58, 3.82, 21.14], [5.42, 0.85, 22.62], [4.74, 17.64, 22.52], [5.59, 2.94, 22.76], [1.44, 3.55, 22.9], [4.68, 3.27, 24.57], [0.22, 0.18, 24.89], [2.43, 2.86, 24.69], [2.46, 0.86, 24.48], [3.7, 6.85, 7.37], [1.89, 5.71, 8.3], [4.03, 8.46, 8.37], [5.88, 9.29, 8.02], [2.8, 9.52, 9.56], [4.43, 6.12, 9.53], [0.83, 8.84, 9.74], [0.65, 6.77, 9.95], [6.03, 9.72, 11.44], [3.83, 8.86, 11.62], [1.51, 5.89, 11.62], [3.5, 6.51, 11.76], [6.55, 6.5, 13.3], [6.84, 8.85, 13.47], [4.56, 5.9, 13.47], [2.95, 9.72, 13.64], [3.71, 6.77, 15.16], [1.51, 5.9, 15.34], [3.8, 8.85, 15.34], [5.78, 9.45, 15.51], [2.74, 9.45, 17.03], [4.56, 5.9, 17.2], [6.84, 8.85, 17.2], [0.67, 6.77, 17.37], [6.0, 9.72, 18.89], [3.8, 8.85, 19.07], [1.51, 5.9, 19.07], [3.5, 6.5, 19.24], [6.53, 6.53, 20.79], [6.62, 8.89, 21.04], [4.54, 5.89, 20.96], [2.78, 9.69, 21.06], [3.71, 6.72, 22.7], [1.53, 5.87, 22.84], [3.58, 8.79, 22.73], [5.45, 9.54, 23.03], [2.26, 9.25, 24.4], [2.93, 5.0, 24.96], [6.33, 8.78, 24.71], [6.4, 6.69, 24.84], [2.16, 12.75, 7.37], [6.46, 11.61, 8.3], [2.5, 14.36, 8.37], [4.35, 15.19, 8.02], [7.37, 15.42, 9.56], [2.9, 12.02, 9.53], [5.39, 14.74, 9.74], [5.21, 12.67, 9.95], [4.5, 15.62, 11.44], [2.3, 14.76, 11.62], [6.07, 11.79, 11.62], [1.97, 12.4, 11.76], [5.02, 12.4, 13.3], [5.31, 14.75, 13.47], [3.03, 11.8, 13.47], [1.41, 15.62, 13.64], [2.18, 12.67, 15.16], [6.08, 11.8, 15.34], [2.26, 14.75, 15.34], [4.25, 15.35, 15.51], [7.3, 15.35, 17.03], [3.03, 11.8, 17.2], [5.31, 14.75, 17.2], [5.23, 12.67, 17.37], [4.46, 15.62, 18.89], [2.26, 14.75, 19.07], [6.08, 11.8, 19.07], [1.97, 12.4, 19.24], [4.99, 12.39, 20.75], [5.3, 14.75, 20.92], [2.99, 11.77, 20.95], [1.42, 15.59, 21.08], [2.22, 12.66, 22.71], [6.07, 11.83, 22.78], [2.28, 14.79, 22.8], [4.23, 15.37, 22.94], [7.21, 15.52, 24.39], [2.54, 11.61, 24.92], [5.22, 14.94, 24.67], [5.54, 12.86, 24.93], [4.03, 2.64, 35.89], [3.12, 0.99, 35.1], [4.79, 4.11, 34.47], [2.96, 0.77, 33.1], [4.64, 3.9, 32.39], [3.7, 2.22, 31.75], [4.45, 3.68, 30.36], [3.49, 1.96, 29.77], [2.57, 0.32, 29.08], [3.33, 1.86, 27.7], [2.13, 3.46, 27.1], [4.13, 3.43, 26.91], [5.8, 17.12, 35.89], [4.9, 15.47, 35.1], [5.08, 0.89, 34.47], [4.74, 15.25, 33.1], [4.92, 0.69, 32.39], [5.48, 16.7, 31.75], [4.74, 0.46, 30.38], [5.29, 16.46, 29.75], [4.4, 14.8, 29.06], [5.18, 16.4, 27.71], [2.38, 0.2, 27.01], [4.42, 0.15, 26.42], [6.09, 13.9, 35.89], [5.18, 12.25, 35.1], [6.85, 15.37, 34.47], [5.02, 12.03, 33.1], [6.7, 15.17, 32.39], [5.76, 13.48, 31.75], [6.54, 14.95, 30.37], [5.61, 13.24, 29.75], [4.7, 11.58, 29.07], [5.52, 13.15, 27.77], [4.34, 14.7, 26.99], [6.33, 14.64, 26.77], [6.37, 10.68, 35.89], [5.46, 9.03, 35.1], [7.14, 12.16, 34.47], [5.3, 8.81, 33.1], [6.98, 11.95, 32.39], [6.04, 10.26, 31.75], [6.84, 11.72, 30.38], [5.91, 10.0, 29.75], [5.01, 8.36, 29.01], [5.89, 9.96, 27.73], [4.6, 11.51, 27.06], [6.65, 11.34, 26.59], [6.65, 7.47, 35.89], [5.75, 5.82, 35.1], [1.32, 8.94, 34.47], [5.58, 5.6, 33.1], [1.17, 8.73, 32.39], [6.33, 7.04, 31.75], [1.06, 8.5, 30.37], [6.18, 6.8, 29.72], [5.23, 5.15, 28.98], [6.13, 6.66, 27.71], [5.1, 8.3, 26.94], [0.99, 8.22, 26.83], [0.84, 4.25, 35.89], [6.03, 2.6, 35.1], [1.61, 5.72, 34.47], [5.87, 2.38, 33.1], [1.45, 5.51, 32.39], [0.51, 3.82, 31.75], [1.31, 5.29, 30.38], [6.4, 3.6, 29.76], [5.46, 1.95, 29.06], [6.24, 3.53, 27.7], [5.11, 5.09, 26.84], [1.0, 4.95, 26.51], [1.12, 1.03, 35.89], [1.71, 17.08, 35.1], [1.89, 2.5, 34.47], [1.55, 16.86, 33.1], [1.74, 2.3, 32.39], [0.8, 0.61, 31.75], [1.54, 2.09, 30.39], [0.59, 0.39, 29.74], [7.27, 16.41, 29.08], [0.45, 0.31, 27.77], [5.31, 1.82, 27.02], [1.14, 1.88, 26.57], [2.9, 15.51, 35.89], [1.99, 13.86, 35.1], [3.67, 16.98, 34.47], [1.83, 13.64, 33.1], [3.51, 16.78, 32.39], [2.57, 15.09, 31.75], [3.33, 16.57, 30.38], [2.4, 14.86, 29.73], [1.49, 13.2, 29.05], [2.32, 14.75, 27.68], [7.19, 16.34, 27.05], [3.08, 16.19, 26.4], [3.18, 12.29, 35.89], [2.27, 10.64, 35.1], [3.95, 13.77, 34.47], [2.11, 10.42, 33.1], [3.8, 13.56, 32.39], [2.86, 11.87, 31.75], [3.64, 13.35, 30.38], [2.7, 11.65, 29.73], [1.8, 9.97, 29.06], [2.67, 11.59, 27.76], [1.4, 13.05, 26.97], [3.28, 13.13, 26.39], [3.46, 9.07, 35.89], [2.56, 7.42, 35.1], [4.23, 10.55, 34.47], [2.4, 7.21, 33.1], [4.08, 10.34, 32.39], [3.14, 8.65, 31.75], [3.95, 10.13, 30.38], [3.03, 8.43, 29.71], [2.08, 6.78, 29.04], [3.05, 8.29, 27.65], [1.83, 9.91, 27.02], [3.89, 9.82, 26.43], [3.74, 5.86, 35.89], [2.84, 4.21, 35.1], [4.51, 7.33, 34.47], [2.68, 3.99, 33.1], [4.36, 7.12, 32.39], [3.42, 5.43, 31.75], [4.23, 6.91, 30.37], [3.26, 5.22, 29.73], [2.33, 3.54, 29.14], [3.22, 5.13, 27.75], [2.05, 6.59, 26.98], [3.94, 6.73, 26.29]], "largest_force_eV_per_A": 0.023}, "notes_on_the_results": {"warnings": ["The joined cell has rearranged, moving an atom of Cu in CuBSe₂ by 1.9 Å, and another search could end elsewhere."]}, "run_times": ["structure search with the learned potential PET-MAD and D3 (252 atoms): 423 s on 16 vCPUs (Intel Xeon).", "r²SCAN+rVV10 potentials and edges of a bulk crystal in our DFT code (8 atoms): 9 s on 16 vCPUs (AMD EPYC).", "HSE06 band edges of a bulk crystal in our DFT code (8 atoms): 15 s on 16 vCPUs (AMD EPYC).", "r²SCAN+rVV10 relaxation of a slab in our DFT code, 4 runs (120 to 252 atoms): 306 to 3,852 s each on 16 vCPUs (Intel Xeon).", "r²SCAN+rVV10 single point of a slab in our DFT code, 3 runs (120 to 252 atoms): 176 to 1,200 s each on 16 vCPUs (Intel Xeon)."]}